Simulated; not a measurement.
{"formula": "Sc2Ni2Zn3", "space_group": "C2/m", "property": "Bader charges", "method": {"name": "r²SCAN, with Bader's analysis of the density", "program": "our DFT code", "known_error": "In our tests on over 100 crystals, our DFT code's and VASP's mean charges of an element differed by 0.01 e in the median, and by about 0.3 e at most, in perchlorates, where our DFT code's match a calculation with all the electrons."}, "notes": ["Sites are numbered by element in the order of the structure's list, and are given only where an element's atoms differ by 0.05 e or more.", "A Bader charge is not an oxidation state: in a salt it's usually smaller, and in an alloy it also counts how the atoms share the space.", "Our own script averages the atoms' charges, and gives any maximum of the density on a bond between two like atoms of a non-metal or metalloid to those atoms.", "Electrons between the atoms, as in an electride, count as an atom's unless the density has a maximum there."], "values": {"mean_charges_e": {"Sc": 1.52, "Ni": -1.02, "Zn": -0.33}, "charges_of_unlike_sites_e": {"Zn1": -0.23, "Zn2": -0.38}, "mean_basin_volumes_Å3": {"Sc": 11.4, "Ni": 17.1, "Zn": 16.2}}, "structure": {"cell": {"a": 8.818, "b": 3.991, "c": 6.484, "beta": 111.96}, "sites": [["Sc", "4i", 0.3578, 0, 0.2242], ["Ni", "4i", 0.3589, 0, 0.8086], ["Zn", "2a", 0, 0, 0], ["Zn", "4i", 0.1312, 0, 0.4425]], "relaxed_in": "r²SCAN", "starting_structure": "a guess, made by putting other elements into another crystal's structure, and relaxing or resizing it with learned potentials"}, "ground_state": {"method": "r²SCAN", "program": "our DFT code", "energy_above_hull_meV_per_atom": 0, "magnetic_order": "none"}, "run_times": {"this_property": ["Our DFT code, r²SCAN single point with Bader charges (7 atoms, 864 k-points): 14 s on 16 vCPUs (AMD EPYC)."]}}